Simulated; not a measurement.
{"formula": "Mn2Pt5Cu", "space_group": "I4/mmm", "property": "magnetic ground state among collinear orders", "method": {"name": "r²SCAN", "program": "dft", "known_error": "On metals of V to Ni other than oxides and halides in our tests, it told rightly whether a magnet has a net moment or is an antiferromagnet in 82 of 96, made strong magnets' net moments 14% too large on average, and gave moments to 13 of 22 that have no magnetic order. Its competing phases and elements may have used any of our builds. Put on one zero, their energies agreed within 0.13 meV per atom in nine of ten, but about one magnetic run in fifty ended in another state."}, "notes": ["The moments are spins alone, and a site's is that within a sphere whose radius is about 0.4 of its atom's shortest bond.", "A label such as Pt1 counts that element's sites, in the structure's order.", "The values with spin–orbit coupling rest on a further run, with no atom moved and the spins started along c. All the others leave it out.", "The polarisation is averaged over about 0.1 eV.", "Moments that are too large can reverse the polarisation's sign, as they do in iron.", "In our tests r²SCAN made most magnetic metals' net moments too large, a few by over half. A weak moment can be several times too large, and even a large one may not be real."], "caution": "Some of these results are doubtful; see the notes after them.", "values": {"magnetic_order": "ferromagnetic", "kind_of_order_is_decided_in_this_method": true, "net_moment_μB_per_formula_unit": 8.68, "magnetisation_T": 0.87, "site_moments_μB": {"Mn": 4.05, "Pt1": 0.08, "Pt2": 0.13, "Cu": 0.04}, "spin_polarisation_at_fermi_level_percent": 14, "with_spin_orbit": {"sizes_of_spin_moments_μB": {"Mn": 4.01}, "net_spin_moment_μB_per_formula_unit": 8.46}, "without_it_on_the_same_k_points": {"sizes_of_spin_moments_μB": {"Mn": 4.03}, "net_spin_moment_μB_per_formula_unit": 8.55}, "list_of_orders": [{"order": "parallel spins", "energy_meV_per_magnetic_atom": 0}, {"order": "spins opposed in none of the Mn–Mn pairs at 3.82 Å, all at 3.91 Å and none at 5.52 Å", "energy_meV_per_magnetic_atom": 12.8}, {"order": "spins opposed in none of the Mn–Mn pairs at 3.82 Å, half at 3.91 Å and all at 5.52 Å", "energy_meV_per_magnetic_atom": 13.9}, {"order": "spins opposed in all of the Mn–Mn pairs at 3.82 Å, half at 3.91 Å and all at 5.52 Å", "energy_meV_per_magnetic_atom": 18.5}]}, "structure": {"cell": {"a": 5.523, "c": 7.634}, "sites": [["Mn", "4c", 0, 0.5, 0], ["Pt", "2a", 0, 0, 0], ["Pt", "8f", 0.25, 0.25, 0.25], ["Cu", "2b", 0, 0, 0.5]], "relaxed_in": "r²SCAN", "starting_structure": "a guess, made by putting other elements into another crystal's structure, and relaxing or resizing it with learned potentials"}, "ground_state": {"method": "r²SCAN", "program": "dft", "energy_above_hull_meV_per_atom": 0}, "notes_on_the_results": {"notes": ["By their coarse meshes of k-points, the list's energies can be several meV off.", "This is the lowest state found from seven collinear starts. The list's distances and energies, per Mn, are from rougher runs with fewer k-points, on the structure relaxed from parallel spins. With the two compared states relaxed and with the full k-points, the best other state (spins opposed in none of the pairs at 3.82 Å, half at 3.91 Å and all at 5.52 Å) lies 9.2 meV per Mn higher. The list leaves out further states, from +26 up."]}}